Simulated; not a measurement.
{"formula": "La2S6O21", "space_group": "P-1", "property": "effective masses", "method": {"name": "r²SCAN without spin–orbit coupling or phonons, as the bare bands' conductivity masses, averaged over each edge's carriers at 300 K", "program": "The DFT code and BoltzTraP2 26.3.1"}, "notes": ["A carrier's mass is the harmonic mean over directions.", "The distance to the next band is the least at one k-point, among the states within 0.1 eV of the edge.", "A density-of-states mass gives the effective density of states at 300 K, and can lie under the conductivity mass where a band isn't parabolic.", "Values are capped at 50 mₑ. A heavier mass is only rough, and the interpolation's noise can make it far too light.", "Coordinates of k are in the reciprocal axes of the conventional cell.", "The remaining notes are on the crystal's structure and ground state.", "The gap in r²SCAN is typically 20 to 30% too narrow, by our tests."], "caution": "Some of these results are doubtful; see the notes after them.", "structure": {"cell": {"a": 6.745, "b": 10.611, "c": 11.671, "alpha": 91.4, "beta": 97.29, "gamma": 95.63}, "sites": [["La", "2i", 0.1085, 0.0968, 0.2622], ["La", "2i", 0.3224, 0.4115, 0.7239], ["S", "2i", 0.0929, 0.8157, 0.4531], ["S", "2i", 0.146, 0.4452, 0.2331], ["S", "2i", 0.1829, 0.1643, 0.9381], ["S", "2i", 0.1947, 0.6725, 0.9121], ["S", "2i", 0.4215, 0.076, 0.7772], ["S", "2i", 0.4591, 0.7016, 0.542], ["O", "2i", -0.0102, 0.917, 0.1171], ["O", "2i", -0.0068, 0.4997, 0.6998], ["O", "2i", 0.0324, 0.4164, 0.1061], ["O", "2i", 0.0452, 0.81, 0.5701], ["O", "2i", 0.0614, 0.2466, 0.6326], ["O", "2i", 0.1682, 0.9407, 0.4203], ["O", "2i", 0.166, 0.7772, 0.8354], ["O", "2i", 0.2051, 0.1683, 0.0623], ["O", "2i", 0.2077, 0.2883, 0.8886], ["O", "2i", 0.2054, 0.3259, 0.2773], ["O", "2i", 0.2212, 0.7029, 0.0324], ["O", "2i", 0.2389, 0.0105, 0.716], ["O", "2i", 0.2729, 0.7275, 0.4435], ["O", "2i", 0.3173, 0.5326, 0.2162], ["O", "2i", 0.3284, 0.5854, 0.8731], ["O", "2i", 0.3793, 0.0942, 0.9116], ["O", "2i", 0.3679, 0.6214, 0.6235], ["O", "2i", 0.4219, 0.3653, 0.5301], ["O", "2i", 0.4097, -0.0022, 0.2095], ["O", "2i", 0.4481, 0.1765, 0.4115], ["O", "2i", 0.469, 0.2024, 0.7377]], "relaxed_in": "r²SCAN", "starting_structure": "a guess, made by putting other elements into another crystal's structure, and relaxing or resizing it with learned potentials"}, "values": {"electron_mass_mₑ": "over 50", "electron_masses_by_direction_mₑ": {"at 27° from [10−1]": "over 50", "at 4° from [101]": "over 50", "normal to the ac plane": "over 50"}, "electron_density_of_states_mass_mₑ": 43, "effective_density_of_conduction_states_at_300_K_per_cm3": 7.1e+21, "conduction_bottom_at": "zone-boundary point k = (0, 0, 0.5)", "distance_to_the_next_conduction_band_eV": 0.01, "hole_mass_mₑ": "over 50", "hole_masses_by_direction_mₑ": {"at 3° from b": "over 50", "at 15° from a": "over 50", "at 14° from the normal to the ab plane": "over 50"}, "hole_density_of_states_mass_mₑ": 18, "effective_density_of_valence_states_at_300_K_per_cm3": 2e+21, "valence_top_at": "zone-boundary point k = (0.5, 0, 0)", "distance_to_the_next_valence_band_eV": 0.0}, "ground_state": {"method": "r²SCAN", "program": "dft", "energy_above_hull_meV_per_atom": 0, "magnetic_order": "none"}, "notes_on_the_results": {"notes": ["The conduction band comes within 0.02 eV of its bottom at the zone-boundary point k = (0.5, 0, −0.5) too.", "Electrons, whose edge lies at the zone-boundary point k = (0, 0, 0.5): 440 mₑ at 27° from [10−1], 680 at 4° from [101] and 9700 normal to the ac plane, with a harmonic mean of 780. Their band comes within 0.02 eV of that edge at the zone-boundary point k = (0.5, 0, −0.5), where the gap counts as direct. Their density-of-states mass, with all bands and valleys, is 42.9 mₑ. At the edge's own wavevector, the next band lies 0.01 eV higher. Among the states within 0.1 eV of the edge, that vertical distance is no smaller.", "The valence band comes within 0.02 eV of its top at the zone-boundary point k = (0.5, 0, −0.5) too.", "Holes, whose edge lies at the zone-boundary point k = (0.5, 0, 0): 82 mₑ at 3° from b, 200 at 15° from a and 670 at 14° from the normal to the ab plane, with a harmonic mean of 160. Their band comes within 0.02 eV of that edge at the zone-boundary point k = (0.5, 0, −0.5), where the gap counts as direct. Their density-of-states mass, with all bands and valleys, is 18.3 mₑ. At the edge's own wavevector, the next band lies 0.05 eV lower. Among the states within 0.1 eV of the edge, that vertical distance falls to zero.", "HSE06 puts the conduction bottom at zone-boundary point k = (0.5, 0, 0), so the electrons' masses may differ from these.", "The interpolation failed our checks on a uniform k-mesh of 72 points, so these masses are from one of 192, with any finer points near the band edges.", "A check of the slopes at some points suggests that the interpolation makes the electrons about 13% too heavy."], "on_the_method": {"known_error": "We have no test on bands as narrow as its electrons' and holes', whose masses depend strongly on the functional, and whose real carriers often hop as small polarons."}}, "run_times": {"this_property": ["r²SCAN single point with band energies, 9 runs (58 atoms, 12 k-points): from 9 s (bands at 2 k-points) to 2.3 min (bands at 320 k-points) on 16 vCPUs, summing to 12 min.", "BoltzTraP2, band interpolation and Boltzmann transport, 2 runs (58 atoms, 37 bands): 6 s (37 irreducible k-points) and 6 s (98 irreducible k-points) on 4 vCPUs (AMD EPYC).", "Together these used 3.1 vCPU-hours."]}}